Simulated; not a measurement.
{"material": "F-43m CdTe(111)B on P2₁/c BaO₂H₂(10-1)", "family": "junctions of semiconductors and insulators", "design": {"substrate": "BaO2H2", "film": "CdTe", "fit": 1}, "method": "One abrupt interface between two stoichiometric slabs in vacuum, at 0 K, with the film strained to the substrate. Indices are on the axes of each space group's standard setting. Each crystal was relaxed beforehand in r²SCAN+rVV10 in VASP. The learned potential PET-MAD ranked its faces and endings, and with D3 chose the arrangement, and but for magnetic metals and some other magnets set the film's thinning and inner displacements and each slab's far face, which DFT holds as they are. r²SCAN+rVV10 in our DFT code (PAW, 480 eV, dipole correction) relaxed up to 6 Å on each side of the interface, and the same atoms of each slab alone, for up to three pairs of endings. The values are those of the pair with the highest work of separation less the cost of its two cuts, which is the potential's less what the bare slabs gain in DFT. Band edges are those of the unstrained bulk crystals in HSE06, plus any spin–orbit shift from r²SCAN in VASP, lined up by the atoms' potentials in each slab's middle, and followed to the interface along any field there.", "check_against_measurements": {"summary": "The valence offsets were compared with published measurements on 103 pairs, whatever face was measured, and the conduction offsets on 40, many of them derived from measured gaps. They were 0.91 and 0.93 eV off (root mean square). Half of the valence offsets were within 0.38 eV, but 19 missed by over 1 eV, and the worst by 3.9 eV. Sorted afterwards, those with a face that is said to be made neutral by a partly filled plane, or with a warning of a field, did no better than predicting no change, and those with a gap of over 6 eV were about 1.2 eV off. The work and the dipole are unchecked. About a fifth of the library was added after this comparison: most of its magnets, ordered alloys and semimetals, every crystal of over 24 atoms, and those with Pr, Nd or a noble gas.", "properties": {"valence offset": {"bar": "missed, with a mean error in a change of 0.92 eV, against a bar of 0.35 and 1.76 for predicting no change", "least_change_taken_as_resolved": "0.95 eV"}, "conduction offset": {"bar": "missed, with a mean error in a change of 0.70 eV, against a bar of 0.35 and 1.42 for predicting no change", "least_change_taken_as_resolved": "0.95 eV"}}}, "known_limit": "Our DFT code often warns that a k-mesh, which is shifted off Γ, lacks the crystal's symmetry. For 107 bulk crystals with that warning, the HSE06 gaps were within 0.1 eV of VASP's. Its effect on the slabs is untested.", "warnings": ["Only those faces of BaO₂H₂ that have small cells were tried, so it may have one of lower energy.", "Nothing tests how far the two crystals would react in time, or whether this interface could be grown. Other faces, endings or oxygen contents can give very different values."], "caution": "Some of these results are doubtful; see the notes after them.", "substrate": {"formula": "BaO2H2", "space_group": "P2_1/c", "lattice_lengths_A": [6.698, 7.79, 10.963], "face": "(10-1)", "cells_in_the_ending": 1, "outer_planes_before_relaxing": "H, O₂ at 0.5 Å, H at 0.8 Å, O₂H at 1.5 Å", "on_the_relaxed_bare_face": "each element's outermost atom lies at a depth of 0.0 Å for H, 1.0 Å for O and 2.1 Å for Ba", "hse06_gap_eV": 6.48, "r2scan_rvv10_gap_without_spin_orbit_coupling_eV": 5.38, "spin_orbit_coupling_included": true, "bare_ionisation_energy_eV": 6.18, "bare_electron_affinity_eV": -0.3}, "film": {"formula": "CdTe", "space_group": "F-43m", "lattice_lengths_A": [6.527, 6.527, 6.527], "face": "(111)B", "cells_in_the_ending": 4, "outer_planes_before_relaxing": "Cd, Te₄ at 2.8 Å", "on_the_relaxed_bare_face": "each element's outermost atom lies at a depth of 0.0 Å for Cd and 0.8 Å for Te", "note": "The lattice lengths are the unstrained crystal's, and the bare levels the strained film's.", "hse06_gap_eV": 1.29, "r2scan_rvv10_gap_without_spin_orbit_coupling_eV": 1.17, "spin_orbit_coupling_included": true, "bare_ionisation_energy_eV": 5.22, "bare_electron_affinity_eV": 3.93}, "fit": "8 cells of CdTe(111)B on 2 of BaO₂H₂(10-1), with [10-1] along [101], in 144.6 Å² and 336 atoms; the film is strained by +0.5% and −2.5% in the plane and +0.9% along its normal", "values": {"valence_offset_eV": 2.07, "conduction_offset_eV": -3.12, "work_of_separation_J_per_m2": 0.58, "shortest_distance_across_A": 2.1, "interface_dipole_eV": 1.11, "alignment": "straddling (type I), with the lower conduction edge in CdTe and the higher valence edge in CdTe"}, "standard_errors": {}, "definitions": {"valence_offset_eV": "The film's valence edge less the substrate's.", "conduction_offset_eV": "The film's conduction edge less the substrate's.", "work_of_separation_J_per_m2": "The energy to part the interface into two relaxed slabs, with the film still strained.", "shortest_distance_across_A": "The shortest distance between an atom of the substrate and one of the film.", "interface_dipole_eV": "How far joining raises the film's levels against the substrate's, from where a common vacuum level puts them."}, "search": ["the learned potential PET-MAD, with D3's dispersion, relaxed 32 placings of 2 pairs of endings, and has a work of separation of 0.60 J/m² for this one", "BaO₂H₂ ends, before relaxing and in one cell of its face, in H, O₂ at 0.5 Å, H at 0.8 Å, O₂H at 1.5 Å", "CdTe(111)B is made neutral by a partly filled outer plane, and ends, before relaxing and in 4 cells of its face, in Cd, Te₄ at 2.8 Å"], "other_endings": ["in the same DFT with CdTe ending in Te₃, Cd₄ at 0.9 Å, which ranks 0.36 J/m² behind: valence offset +1.98 eV, conduction offset −3.21 eV, dipole +1.75 eV and work of separation 0.34 J/m², with a bare ionisation energy of 5.95 eV for CdTe and Cd–O nearest across (its joined cell's furthest atom, of Cd, moved 1.47 Å; less sure, for a rearranged joined cell and a rearranged bare slab)"], "bonding": "shortest distance across 2.10 Å (Cd–O, the film's atom first); contacts within 1.17 times their covalent radii and 0.7 Å of both atoms' shortest: Cd–O 1.4 per nm² at 2.10–2.14 Å, Te–Ba 1.4 per nm² at 3.70–3.92 Å", "structure": {"cell_A": [[0.0, 9.28, 0.0], [-15.58, 0.0, 0.0], [0.0, 0.0, 56.0]], "symbols": "H O O H O O H H Ba Ba Ba Ba H H O O H H O O O O H H O O H H Ba Ba Ba Ba H H O O H H O O O O H H O O H H Ba Ba Ba Ba H H O O H H O O O O H H O O H H Ba Ba Ba Ba H H O O H H O O O O H H O O H H Ba Ba Ba Ba H H O O H H O O O O H H O O H H Ba Ba Ba Ba H H O O H O O H H O O H O O H H Ba Ba Ba Ba H H O O H H O O O O H H O O H H Ba Ba Ba Ba H H O O H H O O O O H H O O H H Ba Ba Ba Ba H H O O H H O O O O H H O O H H Ba Ba Ba Ba H H O O H H O O O O H H O O H H Ba Ba Ba Ba H H O O H H O O O O H H O O H H Ba Ba Ba Ba H H O O H O O H Cd Cd Cd Te Te Te Te Cd Cd Cd Cd Te Te Te Te Cd Cd Cd Cd Te Te Te Te Cd Cd Cd Cd Te Te Te Te Cd Cd Cd Cd Te Te Te Te Cd Cd Cd Cd Te Te Te Te Cd Cd Cd Cd Te Te Te Te Cd Cd Cd Cd Te Te Te Te Cd Cd Cd Cd Te Te Te Te Cd Cd Cd Cd Te Te Te Te Cd Cd Cd Cd Te Te Te Te Cd Cd Cd Cd Te Te Te Te Cd", "substrate_atoms": 240, "positions_from_the_learned_potential_A": [[-1.63, 3.98, 6.94], [-0.95, 0.09, 8.29], [-1.71, 4.12, 7.89], [-1.43, 9.1, 7.5], [-4.96, 3.86, 8.73], [-4.05, 8.61, 8.78], [-8.04, 1.58, 9.08], [-1.1, 7.67, 9.19], [-3.39, 5.91, 9.04], [-2.89, 1.98, 9.19], [-6.5, 8.77, 9.53], [-7.41, 4.59, 9.45], [-5.08, 3.31, 9.52], [-3.58, 8.67, 9.62], [-0.01, 2.01, 9.92], [-0.89, 6.91, 9.77], [-6.05, 2.05, 10.55], [-1.78, 8.99, 10.45], [-5.48, 6.3, 10.67], [-5.15, 2.03, 10.92], [-2.63, 4.19, 11.0], [-2.32, 0.01, 11.19], [-5.97, 6.82, 11.33], [-1.74, 4.3, 11.38], [-6.75, 8.68, 12.08], [-7.71, 4.43, 12.12], [-4.18, 6.84, 12.18], [-2.75, 3.06, 12.42], [-0.42, 1.65, 12.51], [-1.16, 7.0, 12.54], [-5.02, 4.28, 12.62], [-4.29, 0.37, 12.87], [-6.68, 8.18, 12.94], [-0.25, 4.49, 13.03], [-3.86, 6.86, 13.1], [-2.83, 2.62, 13.3], [-5.64, 6.96, 13.89], [-2.05, 4.3, 13.94], [-6.22, 2.0, 14.14], [-6.54, 7.12, 14.26], [-1.25, 9.11, 14.38], [-1.57, 4.95, 14.49], [-5.74, 2.65, 14.7], [-2.15, 9.27, 14.75], [-4.96, 4.33, 15.34], [-3.94, 0.05, 15.5], [-7.48, 2.49, 15.56], [-1.15, 8.03, 15.77], [-3.5, 6.56, 15.78], [-2.77, 2.64, 15.97], [-6.66, 9.24, 16.0], [-7.4, 5.32, 16.2], [-5.05, 3.85, 16.2], [-3.58, 0.11, 16.41], [-0.05, 2.55, 16.47], [-1.07, 7.55, 16.63], [-6.04, 2.61, 17.22], [-1.85, 9.23, 17.28], [-5.47, 6.93, 17.48], [-5.15, 2.77, 17.59], [-2.64, 4.76, 17.72], [-2.32, 0.6, 17.83], [-5.94, 7.58, 18.03], [-1.75, 4.92, 18.09], [-6.72, 9.26, 18.68], [-7.74, 4.98, 18.84], [-4.21, 7.42, 18.9], [-2.74, 3.68, 19.11], [-0.39, 2.21, 19.11], [-1.13, 7.57, 19.31], [-5.03, 4.89, 19.34], [-4.29, 0.97, 19.53], [-6.64, 8.78, 19.54], [-0.31, 5.04, 19.75], [-3.85, 7.48, 19.81], [-2.83, 3.2, 19.97], [-5.64, 7.54, 20.56], [-2.05, 4.88, 20.62], [-6.22, 2.58, 20.82], [-6.54, 7.7, 20.93], [-1.25, 0.41, 21.06], [-1.57, 5.53, 21.17], [-5.74, 3.23, 21.37], [-2.15, 0.57, 21.42], [-4.92, 4.9, 22.02], [-3.9, 0.65, 22.22], [-7.51, 3.02, 22.31], [-1.15, 8.65, 22.44], [-3.49, 7.14, 22.46], [-2.74, 3.25, 22.7], [-6.61, 0.53, 22.76], [-7.36, 5.85, 22.8], [-5.0, 4.44, 22.89], [-3.62, 0.68, 23.15], [-0.04, 3.14, 23.2], [-1.08, 8.15, 23.29], [-5.99, 3.22, 23.98], [-1.79, 0.82, 24.07], [-5.53, 7.52, 24.04], [-5.07, 3.36, 24.28], [-2.59, 5.38, 24.44], [-2.25, 1.37, 24.72], [-5.98, 7.95, 24.78], [-1.7, 5.57, 24.78], [-6.82, 0.57, 25.52], [-7.84, 5.5, 25.41], [-4.14, 8.16, 25.37], [-2.67, 4.5, 25.91], [-0.32, 3.01, 25.9], [-1.2, 8.17, 25.88], [-5.01, 5.67, 26.12], [-4.37, 1.62, 26.33], [-6.61, 9.13, 26.15], [-15.15, 6.15, 26.23], [-3.7, 8.21, 26.23], [-2.74, 3.98, 26.75], [-6.53, 7.74, 27.87], [-5.99, 3.47, 27.25], [-6.8, 7.47, 26.98], [-6.08, 3.54, 28.2], [-9.42, 3.98, 6.94], [-8.74, 0.09, 8.29], [-9.5, 4.12, 7.89], [-9.22, 9.1, 7.5], [-12.75, 3.86, 8.73], [-11.84, 8.61, 8.78], [-0.25, 1.58, 9.08], [-8.9, 7.67, 9.19], [-11.18, 5.91, 9.04], [-10.68, 1.98, 9.19], [-14.29, 8.77, 9.53], [-15.2, 4.59, 9.45], [-12.87, 3.31, 9.52], [-11.37, 8.67, 9.62], [-7.8, 2.01, 9.92], [-8.68, 6.91, 9.77], [-13.84, 2.05, 10.55], [-9.57, 8.99, 10.45], [-13.27, 6.3, 10.67], [-12.94, 2.03, 10.92], [-10.42, 4.19, 11.0], [-10.11, 0.01, 11.19], [-13.76, 6.82, 11.33], [-9.53, 4.3, 11.38], [-14.54, 8.68, 12.08], [-15.5, 4.43, 12.12], [-11.97, 6.84, 12.18], [-10.54, 3.06, 12.42], [-8.21, 1.65, 12.51], [-8.96, 7.0, 12.54], [-12.81, 4.28, 12.62], [-12.08, 0.37, 12.87], [-14.47, 8.18, 12.94], [-8.04, 4.49, 13.03], [-11.65, 6.86, 13.1], [-10.62, 2.62, 13.3], [-13.43, 6.96, 13.89], [-9.84, 4.3, 13.94], [-14.01, 2.0, 14.14], [-14.33, 7.12, 14.26], [-9.04, 9.11, 14.38], [-9.36, 4.95, 14.49], [-13.53, 2.65, 14.7], [-9.94, 9.27, 14.75], [-12.75, 4.33, 15.34], [-11.73, 0.05, 15.5], [-15.27, 2.49, 15.56], [-8.94, 8.03, 15.77], [-11.29, 6.56, 15.78], [-10.56, 2.64, 15.97], [-14.45, 9.24, 16.0], [-15.19, 5.32, 16.2], [-12.84, 3.85, 16.2], [-11.37, 0.11, 16.41], [-7.84, 2.55, 16.47], [-8.86, 7.55, 16.63], [-13.83, 2.61, 17.22], [-9.64, 9.23, 17.28], [-13.26, 6.93, 17.48], [-12.94, 2.77, 17.59], [-10.43, 4.76, 17.72], [-10.11, 0.6, 17.83], [-13.73, 7.58, 18.03], [-9.54, 4.92, 18.09], [-14.51, 9.26, 18.68], [-15.53, 4.98, 18.84], [-12.0, 7.42, 18.9], [-10.53, 3.68, 19.11], [-8.18, 2.21, 19.11], [-8.92, 7.57, 19.31], [-12.82, 4.89, 19.34], [-12.08, 0.97, 19.53], [-14.43, 8.78, 19.54], [-8.1, 5.04, 19.75], [-11.64, 7.48, 19.81], [-10.62, 3.2, 19.97], [-13.43, 7.54, 20.56], [-9.84, 4.88, 20.62], [-14.01, 2.58, 20.82], [-14.33, 7.7, 20.93], [-9.04, 0.41, 21.06], [-9.36, 5.53, 21.17], [-13.53, 3.23, 21.37], [-9.94, 0.57, 21.42], [-12.71, 4.91, 22.01], [-11.71, 0.68, 22.2], [-15.29, 3.07, 22.29], [-8.87, 8.62, 22.36], [-11.27, 7.17, 22.44], [-10.53, 3.22, 22.7], [-14.41, 0.53, 22.76], [-15.15, 5.91, 22.83], [-12.81, 4.45, 22.87], [-11.41, 0.68, 23.12], [-7.85, 3.08, 23.22], [-8.79, 8.11, 23.2], [-13.83, 3.2, 23.88], [-9.61, 0.62, 23.95], [-13.31, 7.5, 24.01], [-12.93, 3.31, 24.25], [-10.38, 5.5, 24.33], [-10.09, 1.13, 24.62], [-13.61, 7.86, 24.85], [-9.5, 5.46, 24.75], [-14.68, 0.69, 25.48], [-15.56, 5.66, 25.51], [-12.49, 8.0, 26.67], [-10.48, 4.16, 25.59], [-8.16, 2.87, 25.95], [-9.0, 8.03, 25.76], [-12.6, 5.41, 26.03], [-12.17, 1.58, 26.26], [-14.4, 9.24, 26.08], [-7.67, 5.82, 26.31], [-11.49, 8.05, 26.63], [-10.63, 3.63, 26.39], [-14.24, 7.77, 27.85], [-13.76, 3.39, 27.29], [-14.1, 7.66, 26.9], [-13.83, 3.44, 28.25], [-4.9, 0.56, 49.05], [-9.12, 3.07, 49.06], [-4.9, 5.59, 49.05], [-6.27, 3.07, 49.0], [-9.99, 5.66, 49.04], [-6.61, 7.72, 49.02], [-10.0, 0.49, 49.04], [-6.22, 3.06, 46.16], [-10.1, 5.4, 46.21], [-6.23, 7.7, 46.21], [-10.1, 0.73, 46.22], [-7.48, 5.38, 45.2], [-11.37, 7.7, 45.2], [-7.48, 0.74, 45.2], [-11.37, 3.06, 45.2], [-7.51, 5.38, 42.38], [-11.4, 7.7, 42.38], [-7.51, 0.74, 42.38], [-11.4, 3.06, 42.38], [-8.77, 7.7, 41.4], [-12.67, 0.74, 41.4], [-8.77, 3.06, 41.4], [-4.88, 0.74, 41.4], [-8.81, 7.7, 38.58], [-12.7, 0.74, 38.58], [-8.81, 3.06, 38.58], [-4.91, 0.74, 38.58], [-10.07, 0.74, 37.6], [-6.18, 7.7, 37.6], [-10.07, 5.38, 37.6], [-6.18, 3.06, 37.6], [-10.11, 0.74, 34.78], [-6.21, 7.7, 34.78], [-10.11, 5.38, 34.78], [-6.21, 3.06, 34.78], [-11.37, 3.06, 33.76], [-7.48, 0.74, 33.77], [-11.37, 7.71, 34.11], [-7.48, 5.38, 33.72], [-11.19, 3.1, 30.93], [-7.36, 0.9, 30.94], [-11.19, 7.76, 31.45], [-7.61, 5.25, 30.86], [-12.49, 5.5, 30.02], [-8.72, 3.0, 29.68], [-12.56, 0.7, 30.0], [-8.7, 7.75, 29.97], [-11.22, 7.72, 28.7], [-12.69, 5.2, 49.05], [-1.33, 7.71, 49.06], [-12.69, 0.95, 49.05], [-14.06, 7.71, 49.0], [-2.2, 1.02, 49.04], [-14.4, 3.08, 49.02], [-2.2, 5.13, 49.04], [-14.01, 7.7, 46.16], [-2.31, 0.76, 46.21], [-14.02, 3.06, 46.21], [-2.31, 5.37, 46.22], [-15.27, 0.74, 45.2], [-3.58, 3.06, 45.2], [-15.27, 5.38, 45.2], [-3.58, 7.7, 45.2], [-15.3, 0.74, 42.38], [-3.61, 3.06, 42.38], [-15.3, 5.38, 42.38], [-3.61, 7.7, 42.38], [-0.98, 3.06, 41.4], [-4.88, 5.38, 41.4], [-0.98, 7.7, 41.4], [-12.67, 5.38, 41.4], [-1.02, 3.06, 38.58], [-4.91, 5.38, 38.58], [-1.02, 7.7, 38.58], [-12.7, 5.38, 38.58], [-2.28, 5.38, 37.6], [-13.97, 3.06, 37.6], [-2.28, 0.74, 37.6], [-13.97, 7.7, 37.6], [-2.32, 5.38, 34.78], [-14.0, 3.06, 34.78], [-2.32, 0.74, 34.78], [-14.0, 7.7, 34.78], [-3.56, 7.71, 33.82], [-15.25, 5.39, 33.78], [-3.57, 3.06, 33.85], [-15.27, 0.72, 33.72], [-3.57, 7.83, 31.01], [-15.17, 5.4, 30.96], [-3.56, 2.99, 31.06], [-15.23, 0.47, 30.88], [-4.78, 0.79, 29.86], [-1.05, 7.5, 29.65], [-4.79, 5.44, 30.04], [-0.83, 3.0, 29.98], [-2.39, 4.95, 28.64]], "relaxed_positions_A": [[-1.63, 3.98, 6.94], [-0.95, 0.09, 8.29], [-1.71, 4.12, 7.89], [-1.43, 9.1, 7.5], [-4.96, 3.86, 8.73], [-4.05, 8.61, 8.78], [-8.04, 1.58, 9.08], [-1.1, 7.67, 9.19], [-3.39, 5.91, 9.04], [-2.89, 1.98, 9.19], [-6.5, 8.77, 9.53], [-7.41, 4.59, 9.45], [-5.08, 3.31, 9.52], [-3.58, 8.67, 9.62], [-0.01, 2.01, 9.92], [-0.89, 6.91, 9.77], [-6.05, 2.05, 10.55], [-1.78, 8.99, 10.45], [-5.48, 6.3, 10.67], [-5.15, 2.03, 10.92], [-2.63, 4.19, 11.0], [-2.32, 0.01, 11.19], [-5.97, 6.82, 11.33], [-1.74, 4.3, 11.38], [-6.75, 8.68, 12.08], [-7.71, 4.43, 12.12], [-4.18, 6.84, 12.18], [-2.75, 3.06, 12.42], [-0.42, 1.65, 12.51], [-1.16, 7.0, 12.54], [-5.02, 4.28, 12.62], [-4.29, 0.37, 12.87], [-6.68, 8.18, 12.94], [-0.25, 4.49, 13.03], [-3.86, 6.86, 13.1], [-2.83, 2.62, 13.3], [-5.64, 6.96, 13.89], [-2.05, 4.3, 13.94], [-6.22, 2.0, 14.14], [-6.54, 7.12, 14.26], [-1.25, 9.11, 14.38], [-1.57, 4.95, 14.49], [-5.74, 2.65, 14.7], [-2.15, 9.27, 14.75], [-4.96, 4.33, 15.34], [-3.94, 0.05, 15.5], [-7.48, 2.49, 15.56], [-1.15, 8.03, 15.77], [-3.5, 6.56, 15.78], [-2.77, 2.64, 15.97], [-6.66, 9.24, 16.0], [-7.4, 5.32, 16.2], [-5.05, 3.85, 16.2], [-3.58, 0.11, 16.41], [-0.05, 2.55, 16.47], [-1.07, 7.55, 16.63], [-6.04, 2.61, 17.22], [-1.85, 9.23, 17.28], [-5.47, 6.93, 17.48], [-5.15, 2.77, 17.59], [-2.64, 4.76, 17.72], [-2.32, 0.6, 17.83], [-5.94, 7.58, 18.03], [-1.75, 4.92, 18.09], [-6.72, 9.26, 18.68], [-7.74, 4.98, 18.84], [-4.21, 7.42, 18.9], [-2.74, 3.68, 19.11], [-0.39, 2.21, 19.11], [-1.13, 7.57, 19.31], [-5.03, 4.89, 19.34], [-4.29, 0.97, 19.53], [-6.64, 8.78, 19.54], [-0.31, 5.04, 19.75], [-3.85, 7.48, 19.81], [-2.83, 3.2, 19.97], [-5.64, 7.54, 20.56], [-2.05, 4.88, 20.62], [-6.22, 2.58, 20.82], [-6.54, 7.7, 20.93], [-1.25, 0.41, 21.06], [-1.57, 5.53, 21.17], [-5.74, 3.23, 21.37], [-2.15, 0.57, 21.42], [-4.92, 4.9, 22.02], [-3.9, 0.65, 22.23], [-7.49, 3.04, 22.3], [-1.17, 8.66, 22.46], [-3.49, 7.14, 22.45], [-2.76, 3.24, 22.68], [-6.62, 0.53, 22.74], [-7.37, 5.87, 22.8], [-5.02, 4.44, 22.89], [-3.59, 0.67, 23.15], [-0.04, 3.14, 23.18], [-1.08, 8.16, 23.31], [-6.0, 3.21, 23.96], [-1.79, 0.81, 24.08], [-5.53, 7.52, 24.05], [-5.1, 3.33, 24.31], [-2.59, 5.37, 24.44], [-2.24, 1.37, 24.73], [-5.98, 8.0, 24.76], [-1.7, 5.59, 24.79], [-6.79, 0.54, 25.52], [-7.81, 5.49, 25.4], [-4.16, 8.14, 25.44], [-2.65, 4.51, 25.92], [-0.29, 3.03, 25.83], [-1.18, 8.18, 25.88], [-5.03, 5.65, 26.09], [-4.36, 1.62, 26.32], [-6.61, 9.1, 26.16], [-15.12, 6.19, 26.2], [-3.67, 8.17, 26.28], [-2.73, 3.99, 26.76], [-6.6, 7.68, 27.91], [-5.99, 3.44, 27.28], [-6.84, 7.43, 27.01], [-6.09, 3.52, 28.23], [-9.42, 3.98, 6.94], [-8.74, 0.09, 8.29], [-9.5, 4.12, 7.89], [-9.22, 9.1, 7.5], [-12.75, 3.86, 8.73], [-11.84, 8.61, 8.78], [-0.25, 1.58, 9.08], [-8.9, 7.67, 9.19], [-11.18, 5.91, 9.04], [-10.68, 1.98, 9.19], [-14.29, 8.77, 9.53], [-15.2, 4.59, 9.45], [-12.87, 3.31, 9.52], [-11.37, 8.67, 9.62], [-7.8, 2.01, 9.92], [-8.68, 6.91, 9.77], [-13.84, 2.05, 10.55], [-9.57, 8.99, 10.45], [-13.27, 6.3, 10.67], [-12.94, 2.03, 10.92], [-10.42, 4.19, 11.0], [-10.11, 0.01, 11.19], [-13.76, 6.82, 11.33], [-9.53, 4.3, 11.38], [-14.54, 8.68, 12.08], [-15.5, 4.43, 12.12], [-11.97, 6.84, 12.18], [-10.54, 3.06, 12.42], [-8.21, 1.65, 12.51], [-8.96, 7.0, 12.54], [-12.81, 4.28, 12.62], [-12.08, 0.37, 12.87], [-14.47, 8.18, 12.94], [-8.04, 4.49, 13.03], [-11.65, 6.86, 13.1], [-10.62, 2.62, 13.3], [-13.43, 6.96, 13.89], [-9.84, 4.3, 13.94], [-14.01, 2.0, 14.14], [-14.33, 7.12, 14.26], [-9.04, 9.11, 14.38], [-9.36, 4.95, 14.49], [-13.53, 2.65, 14.7], [-9.94, 9.27, 14.75], [-12.75, 4.33, 15.34], [-11.73, 0.05, 15.5], [-15.27, 2.49, 15.56], [-8.94, 8.03, 15.77], [-11.29, 6.56, 15.78], [-10.56, 2.64, 15.97], [-14.45, 9.24, 16.0], [-15.19, 5.32, 16.2], [-12.84, 3.85, 16.2], [-11.37, 0.11, 16.41], [-7.84, 2.55, 16.47], [-8.86, 7.55, 16.63], [-13.83, 2.61, 17.22], [-9.64, 9.23, 17.28], [-13.26, 6.93, 17.48], [-12.94, 2.77, 17.59], [-10.43, 4.76, 17.72], [-10.11, 0.6, 17.83], [-13.73, 7.58, 18.03], [-9.54, 4.92, 18.09], [-14.51, 9.26, 18.68], [-15.53, 4.98, 18.84], [-12.0, 7.42, 18.9], [-10.53, 3.68, 19.11], [-8.18, 2.21, 19.11], [-8.92, 7.57, 19.31], [-12.82, 4.89, 19.34], [-12.08, 0.97, 19.53], [-14.43, 8.78, 19.54], [-8.1, 5.04, 19.75], [-11.64, 7.48, 19.81], [-10.62, 3.2, 19.97], [-13.43, 7.54, 20.56], [-9.84, 4.88, 20.62], [-14.01, 2.58, 20.82], [-14.33, 7.7, 20.93], [-9.04, 0.41, 21.06], [-9.36, 5.53, 21.17], [-13.53, 3.23, 21.37], [-9.94, 0.57, 21.42], [-12.72, 4.92, 22.01], [-11.71, 0.68, 22.21], [-15.27, 3.07, 22.27], [-8.89, 8.63, 22.36], [-11.27, 7.17, 22.42], [-10.55, 3.24, 22.69], [-14.42, 0.52, 22.74], [-15.16, 5.92, 22.83], [-12.84, 4.44, 22.86], [-11.38, 0.68, 23.12], [-7.85, 3.09, 23.2], [-8.79, 8.13, 23.21], [-13.83, 3.18, 23.86], [-9.6, 0.63, 23.96], [-13.3, 7.49, 24.02], [-12.95, 3.3, 24.27], [-10.36, 5.55, 24.34], [-10.08, 1.13, 24.64], [-13.6, 7.9, 24.84], [-9.47, 5.49, 24.73], [-14.64, 0.69, 25.49], [-15.56, 5.68, 25.51], [-12.5, 8.01, 26.71], [-10.4, 4.25, 25.65], [-8.12, 2.87, 25.89], [-9.02, 8.02, 25.73], [-12.61, 5.41, 25.97], [-12.14, 1.62, 26.27], [-14.37, 9.24, 26.09], [-7.65, 5.86, 26.28], [-11.5, 8.06, 26.68], [-10.6, 3.66, 26.39], [-14.26, 7.72, 27.88], [-13.77, 3.41, 27.29], [-14.12, 7.63, 26.92], [-13.84, 3.5, 28.24], [-4.9, 0.54, 49.1], [-9.13, 3.05, 49.1], [-4.9, 5.56, 49.1], [-6.27, 3.05, 49.05], [-10.0, 5.64, 49.09], [-6.62, 7.69, 49.07], [-10.0, 0.47, 49.09], [-6.22, 3.04, 46.21], [-10.11, 5.37, 46.26], [-6.23, 7.68, 46.25], [-10.11, 0.71, 46.26], [-7.48, 5.36, 45.25], [-11.37, 7.68, 45.25], [-7.48, 0.72, 45.25], [-11.37, 3.04, 45.25], [-7.51, 5.36, 42.43], [-11.41, 7.68, 42.43], [-7.51, 0.72, 42.43], [-11.41, 3.04, 42.43], [-8.78, 7.68, 41.45], [-12.67, 0.72, 41.45], [-8.78, 3.04, 41.45], [-4.88, 0.72, 41.45], [-8.81, 7.68, 38.63], [-12.71, 0.72, 38.63], [-8.81, 3.04, 38.63], [-4.92, 0.72, 38.63], [-10.08, 0.72, 37.65], [-6.18, 7.68, 37.65], [-10.08, 5.36, 37.65], [-6.18, 3.04, 37.65], [-10.11, 0.72, 34.83], [-6.21, 7.68, 34.83], [-10.11, 5.36, 34.83], [-6.21, 3.04, 34.83], [-11.37, 3.04, 33.81], [-7.48, 0.72, 33.82], [-11.37, 7.68, 34.17], [-7.48, 5.36, 33.76], [-11.21, 3.06, 30.97], [-7.38, 0.9, 30.98], [-11.28, 7.76, 31.5], [-7.62, 5.22, 30.89], [-12.51, 5.47, 30.1], [-8.74, 2.97, 29.7], [-12.57, 0.67, 30.04], [-8.74, 7.73, 30.09], [-11.2, 7.64, 28.72], [-12.69, 5.18, 49.1], [-1.33, 7.69, 49.1], [-12.69, 0.92, 49.1], [-14.06, 7.69, 49.05], [-2.21, 1.0, 49.09], [-14.41, 3.05, 49.07], [-2.21, 5.11, 49.09], [-14.01, 7.68, 46.21], [-2.32, 0.73, 46.26], [-14.02, 3.04, 46.25], [-2.32, 5.35, 46.26], [-15.27, 0.72, 45.25], [-3.58, 3.04, 45.25], [-15.27, 5.36, 45.25], [-3.58, 7.68, 45.25], [-15.3, 0.72, 42.43], [-3.62, 3.04, 42.43], [-15.3, 5.36, 42.43], [-3.62, 7.68, 42.43], [-0.99, 3.04, 41.45], [-4.88, 5.36, 41.45], [-0.99, 7.68, 41.45], [-12.67, 5.36, 41.45], [-1.02, 3.04, 38.63], [-4.92, 5.36, 38.63], [-1.02, 7.68, 38.63], [-12.71, 5.36, 38.63], [-2.29, 5.36, 37.65], [-13.97, 3.04, 37.65], [-2.29, 0.72, 37.65], [-13.97, 7.68, 37.65], [-2.32, 5.36, 34.83], [-14.0, 3.04, 34.83], [-2.32, 0.72, 34.83], [-14.0, 7.68, 34.83], [-3.57, 7.69, 33.88], [-15.26, 5.37, 33.84], [-3.57, 3.04, 33.89], [-15.27, 0.7, 33.76], [-3.61, 7.79, 31.06], [-15.21, 5.36, 31.01], [-3.59, 2.97, 31.08], [-15.24, 0.5, 30.91], [-4.8, 0.74, 29.89], [-1.06, 7.48, 29.74], [-4.79, 5.4, 30.08], [-0.88, 2.98, 30.01], [-2.37, 5.01, 28.61]], "largest_force_eV_per_A": 0.047}, "notes_on_the_results": {"warnings": ["CdTe's bare levels, and so the dipole, are those of its partly filled plane, and may be far from a real surface's. So may the line-up, where the crystals hardly bond.", "The joined cell has rearranged, moving an atom of H in BaO₂H₂ by 1.2 Å and an atom of Cd in CdTe by 2.8 Å, and another search could end elsewhere.", "Alone, the slab of BaO₂H₂ has rearranged, moving an atom of H by 1.6 Å, much as in the joined cell. Its bare levels are that slab's, and the work is measured against it.", "Alone, the slab of CdTe has rearranged, moving an atom of Cd by 3.1 Å. Its bare levels are that slab's, and the work is measured against it."]}, "run_times": ["structure search with the learned potential PET-MAD and D3 (336 atoms): 1,778 s on 16 vCPUs (AMD EPYC).", "r²SCAN+rVV10 potentials and edges of a bulk crystal in our DFT code, 2 runs (2 to 40 atoms): 4 to 20 s each on 16 vCPUs (AMD EPYC).", "HSE06 band edges of a bulk crystal in our DFT code (40 atoms): 34 s on 60 vCPUs (Intel Xeon).", "HSE06 band edges of a bulk crystal in our DFT code (2 atoms): 9 s on 16 vCPUs (AMD EPYC).", "r²SCAN+rVV10 relaxation of a slab in our DFT code, 5 runs (96 to 336 atoms): 191 to 2,527 s each on 16 vCPUs (AMD EPYC, Intel Xeon).", "r²SCAN+rVV10 single point of a slab in our DFT code, 5 runs (96 to 336 atoms): 98 to 656 s each on 16 vCPUs (AMD EPYC, Intel Xeon)."]}